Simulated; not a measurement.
{"series": "Grain boundaries in HfN (rock salt): the misorientation of the (310) twin, on other planes through [001]", "what_changes": "the plane's inclination to (310)", "about": "These values are gathered from the members' own records, and the series may have further members that aren't given here. A pair of members is compared in the methods that have both. The methods disagree on it if two put it in opposite orders, each by more than any stated margin, and it's otherwise too close to tell if one is within that margin. Signs are counted likewise. A percentage is null where the mean size is within the margin. Agreement between methods doesn't show that they're right.", "quantities": [{"quantity": "the boundary's energy, in J/m²", "methods_and_checks": ["DFT at 0 K in the DFT code, on the lowest form that a search with potentials found, but for any that was set aside. r²SCAN relaxed it, and PBEsol and RPBE are single points, scaled to their own bulk volumes. The boundary has the crystal's own composition. The parted faces keep the boundary's repeat, with no larger reconstruction, and may keep part of the boundary. A larger repeat or a further search may find a weaker cut. Our energies of conducting compounds' boundaries have no lab check, as we found no usable measurement."], "members": [{"member": "0.0°, Σ5 (310)[001] symmetric tilt boundary", "note": "Few or none of the search's random starts led straight to this form, so a lower one may well exist.", "r²SCAN": 1.673, "PBEsol": 2.006, "RPBE": 1.474}, {"member": "45.0°, Σ5 (210)[001] symmetric tilt boundary", "r²SCAN": 1.779, "PBEsol": 1.952, "RPBE": 1.572}], "agreement": {"margin": 0.02, "all methods": {"on_each_member's_sign": {"agree": 2, "disagree": 0}, "on_each_pair's_order": {"agree": 0, "disagree": 1}}, "PBEsol against r²SCAN": {"on_each_member's_sign": {"agree": 2, "disagree": 0}, "on_each_pair's_order": {"agree": 0, "disagree": 1}, "mean_difference": 0.253, "mean_absolute_difference_as_percent_of_the_mean_size": 14.7, "mean_absolute_difference_in_changes_between_members_as_percent_of_their_mean_size": 150.9}, "RPBE against r²SCAN": {"on_each_member's_sign": {"agree": 2, "disagree": 0}, "on_each_pair's_order": {"agree": 1, "disagree": 0}, "mean_difference": -0.203, "mean_absolute_difference_as_percent_of_the_mean_size": 11.8, "mean_absolute_difference_in_changes_between_members_as_percent_of_their_mean_size": 7.5}}}, {"quantity": "the work of separation, in J/m²", "methods_and_checks": ["DFT at 0 K in the DFT code, on the lowest form that a search with potentials found, but for any that was set aside. r²SCAN relaxed it, and PBEsol and RPBE are single points, scaled to their own bulk volumes. The boundary has the crystal's own composition. The parted faces keep the boundary's repeat, with no larger reconstruction, and may keep part of the boundary. A larger repeat or a further search may find a weaker cut. Our energies of conducting compounds' boundaries have no lab check, as we found no usable measurement."], "members": [{"member": "0.0°, Σ5 (310)[001] symmetric tilt boundary", "note": "Few or none of the search's random starts led straight to this form, so a lower one may well exist.", "r²SCAN": 2.47, "PBEsol": 2.45, "RPBE": 1.84}, {"member": "45.0°, Σ5 (210)[001] symmetric tilt boundary", "r²SCAN": 2.78, "PBEsol": 2.94, "RPBE": 2.14}], "agreement": {"margin": 0.04, "all methods": {"on_each_member's_sign": {"agree": 2, "disagree": 0}, "on_each_pair's_order": {"agree": 1, "disagree": 0}}, "PBEsol against r²SCAN": {"on_each_member's_sign": {"agree": 2, "disagree": 0}, "on_each_pair's_order": {"agree": 1, "disagree": 0}, "mean_difference": 0.07, "mean_absolute_difference_as_percent_of_the_mean_size": 3.4, "mean_absolute_difference_in_changes_between_members_as_percent_of_their_mean_size": 58.1}, "RPBE against r²SCAN": {"on_each_member's_sign": {"agree": 2, "disagree": 0}, "on_each_pair's_order": {"agree": 1, "disagree": 0}, "mean_difference": -0.635, "mean_absolute_difference_as_percent_of_the_mean_size": 24.2, "mean_absolute_difference_in_changes_between_members_as_percent_of_their_mean_size": 3.2}}}, {"quantity": "the excess volume, in Å³/Å²", "methods_and_checks": ["DFT at 0 K in the DFT code, on the lowest form that a search with potentials found, but for any that was set aside. r²SCAN relaxed it, and PBEsol and RPBE are single points, scaled to their own bulk volumes. The boundary has the crystal's own composition. The parted faces keep the boundary's repeat, with no larger reconstruction, and may keep part of the boundary. A larger repeat or a further search may find a weaker cut. Our energies of conducting compounds' boundaries have no lab check, as we found no usable measurement."], "members": [{"member": "0.0°, Σ5 (310)[001] symmetric tilt boundary", "note": "Few or none of the search's random starts led straight to this form, so a lower one may well exist.", "r²SCAN": 0.76}, {"member": "45.0°, Σ5 (210)[001] symmetric tilt boundary", "r²SCAN": 0.48}]}]}